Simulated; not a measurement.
{"formula": "HfPt5Si", "space_group": "P4/mmm", "property": "plasma frequency and Fermi velocity", "method": {"name": "r²SCAN", "program": "The DFT code and BoltzTraP2 26.3.1", "known_error": "In our tests on 28 metals, its plasma frequencies missed the measured ones by 13% in the median and were mostly too high, most of all in the magnets Fe and FeSn, at 1.7 and 2.6 times the measured."}, "notes": ["BoltzTraP2 interpolated the bands from 440 irreducible k-points. The sums over the Fermi surface are at 300 K, without spin–orbit coupling. The plasma frequency is Drude's, unscreened. All electrons are taken to have one mean free path λ, which isn't calculated. Correlations that make electrons heavier are left out."], "values": {"plasma_frequency_eV": 3.12, "rms_fermi_velocity_1e5_m_per_s": 6.25, "resistivity_times_mean_free_path_1e-16_ohm_m2": 38.6, "lowest_plasma_frequency_eV": 3.03, "highest_plasma_frequency_eV": 3.27, "resistivity_times_mean_free_path_along_best_axis_1e-16_ohm_m2": 31.0, "resistivity_times_mean_free_path_along_worst_axis_1e-16_ohm_m2": 44.1}, "structure": {"cell": {"a": 3.998, "c": 6.92}, "sites": [["Hf", "1a", 0, 0, 0], ["Pt", "1c", 0.5, 0.5, 0], ["Pt", "4i", 0, 0.5, 0.2896], ["Si", "1d", 0.5, 0.5, 0.5]], "relaxed_in": "r²SCAN", "starting_structure": "a guess, made by putting other elements into another crystal's structure, and relaxing or resizing it with learned potentials"}, "ground_state": {"method": "r²SCAN", "program": "dft", "energy_above_hull_meV_per_atom": 0, "magnetic_order": "none"}, "notes_on_the_results": {"notes": ["The plasma frequency is 3.03 eV in the ab plane and 3.27 along c, with a root mean square of 3.12. On their own k-mesh, these sums have 0.15 states per eV and atom at the Fermi level.", "The resistivity times λ is 44.1 × 10⁻¹⁶ Ω m² in the ab plane and 31.0 along c, with a harmonic mean of 38.6."]}, "run_times": {"this_property": ["r²SCAN single point with band energies, 2 runs (7 atoms, 384 k-points): 8 s (bands at 75 k-points) and 12 s (bands at 192 k-points) on 4 vCPUs (AMD EPYC).", "r²SCAN single point with band energies, 3 runs (7 atoms, 384 k-points): from 8 s (bands at 440 k-points) to 11 s (bands at 320 k-points) on 16 vCPUs (AMD EPYC), summing to 28 s.", "BoltzTraP2, band interpolation and Boltzmann transport, 3 runs (7 atoms, 5 bands): from 10 s (75 irreducible k-points) to 12 s (192 irreducible k-points) on 4 vCPUs (Intel Xeon), summing to 33 s.", "Together these used 11 vCPU-minutes."]}}